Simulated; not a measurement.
{"film": "amorphous In–Ga–Zn oxide (In:Ga:Zn = 5:1:6)", "defect": "one F in place of an O", "series": "F atoms in place of O in amorphous In–Ga–Zn oxide (In:Ga:Zn = 5:1:6), from site to site", "method": "Plane-wave PAW DFT in our DFT code, at the one k-point (¼, ¼, ¼) and at the film's own fixed lattice. r²SCAN found the structures, with the middle of a smooth cutoff at 330 eV in the searches and then at 540 eV. HSE06, DD-PBE0 and HISS are single points at those structures, at 510 eV. DD-PBE0 has 1/ε∞ = 0.256 of exact exchange, by the film's calculated ε∞, and HISS is a double range-separated hybrid. An even number of electrons was relaxed without spin, and then tested for a lower magnetic state in r²SCAN, but not in the hybrids. \"HSE06, relaxed\" is no single point, but has each structure converged again in HSE06. At each charge DFT relaxed starting structures about the site. Where a first round of those gave a form of the wanted sort, with an even number of electrons, a learned potential proposed more. The lowest form of that sort was taken, which needn't be the lowest in the cell. Where hops were searched, it then settled, step by step, into any lower minimum that it reaches with its charge kept, either over less than 0.2 eV or, if that minimum is no hop away, by a way no higher than its lowest hop. The film wasn't annealed about it. At +1 it's the ion F⁻ at the chosen O's site, or within 2.5 Å of it. At −1, r²SCAN searched for a form that traps two further electrons on metals, of which one lies within 4.2 Å of that site or of the ion. Where there is none, or the level (+1/−1) lies over the conduction edge, it's a shallow donor as far as this search shows, and any such trap is at most metastable. Its starts had the ion at or beside its site, so that form and level are for an ion that has had no time to diffuse away. Parting into a neutral vacancy and a distant ion is often lower, and is estimated apart, where both were calculated. That adds the vacancy's formation energy to that of the added ion that is its cell's lowest in r²SCAN, with no interaction or barrier. Charge 0 wasn't searched, since all three traps of one electron that we tested gave it to the band in a larger cell. A hop moves the defect by over 1.5 Å, or changes which anions are bonded to each other. It keeps its charge all the way, and in r²SCAN has a barrier back of at least 0.15 eV. Ways on which the charge leaves for a band weren't aimed at, and don't count. A move of under 2.5 Å counts only if the ion both loses a metal and gains one. Changing places with an O was hardly searched. A hop may only cross the void that it's in, and leaving that can take several times as much, so the lowest doesn't show how mobile it is. Its hops were aimed at places between the film's atoms. Most leave its own site vacant, though an O may move in. Those by way of a second vacancy, which may be far lower, weren't searched. A hop's barrier is r²SCAN's highest saddle over the start, with no zero-point energy or correction for images. Where it has several, those within 0.1 eV of that one were tested too, and some lower ones, as where its prefactor is large. Its rate adds the waiting time over any of them that lengthens the wait by a quarter or more in some method. An untested one may still be the slowest. A rate is along that one way, and counts no time in any minimum but the start. A hop's end may fall further. A single hop may be undone, so these aren't the activation energies of diffusion. Climbing-image nudged elastic bands (NEBs) ran towards the likeliest neighbouring minima. A saddle was sought at each hump, and any that converged was relaxed down both sides, until saddles, or NEBs with no hump, joined the two ends, or a few rounds had run. The lowest hops found are given, with each sort of end in turn. Rates are from harmonic transition-state theory with quantum modes and no thermal expansion, times Skodje and Truhlar's tunnelling factor for a parabolic barrier. A prefactor is one saddle's rate divided by exp(−barrier/kT), so it includes the zero-point energy, which the barrier leaves out. Every method's rate has r²SCAN's prefactor, in which any other mode within 15 cm⁻¹ of zero counts as 15. The modes are the whole cell's, at the lower cutoff. Structures and charges are r²SCAN's. A way that was still unjoined after a few rounds of NEBs was dropped, unless those put it under every joined hop, in which case more were run. In, Ga and Zn count as bonded to O, F or N within 2.65, 2.35 and 2.5 Å, and to Cl within 0.35 more. Two anions are bonded within 2.1 Å, or 2.3 with Cl. A metal's count of O leaves out an added O₂. Its bond to O is broken or made if it passes that length by 0.15 Å on both sides.", "film's_making": "The film is modelled by 7 cubic, periodic and stoichiometric cells of 162 atoms, with no surface and no hydrogen of their own. A learned potential cooled each from a melt, at 10 K/ps from 1,900 to 700 K, at no pressure. 1 more of this film's cells was dropped for beginning to crystallise. r²SCAN relaxed the cells to zero pressure, though a cube keeps a shear stress of about 1 GPa, and aged them: it put a vacancy (neutral, and +2) or a proton at each O, or a hydride beside each metal atom, relaxed, undid that and relaxed again, and kept any form that was over 0.04 eV lower with no O–O or metal–metal bond. A wider search can still find lower ones. A sputtered or ALD film isn't made so, and its structure may differ.", "known_errors": "At 14 sites of seven such defects in two compositions, r²SCAN's search was repeated with about twice the starts and paths. Two, of F and Cl in an O's place, found lower starts and hadn't ended. Of the others' 14 lowest barriers, eight stayed within 0.05 eV, and six fell, by 3 to 23%, so a lower hop is often missed. Converged again in cells four times as large, in r²SCAN at the lower cutoff, 13 barriers moved by 0.06 eV (root mean square; 4% of their mean), and one of them by about 20%. Another, which moves 26 atoms, didn't converge there. At the same structures, 94 r²SCAN barriers, none of them O₂'s, differed in VASP by 0.05 eV (root mean square; 4% of their mean), and the oxide ion's by 9%. Against the RPA at the same structures, 131 barriers of F, Cl, N₂ and the oxide ion differed by 8% in r²SCAN, 4% in HSE06, 5% in DD-PBE0 and 14% in HISS (root mean squares, over their mean of 1.3 eV). These defects' prefactors weren't tested, and nor was the harmonic approximation.", "lab_check": "We know of no measured barrier or rate that is surely this defect's, so these values are unchecked.", "cell": {"atoms": "In30 Ga6 Zn36 O90", "side_Å": 12.75, "film's_density_g/cm³": 6.14}, "site": "cell 4, site 81 (In2Zn2), an O that was chosen at random, apart from its cell's others", "charges": [{"charge": "+1", "start": {"it_is": "a fluoride ion", "its_anions": [{"atom": "F", "its_metals_(and_how_many_O_each_has)": "Zn at 2.06 Å (3 O), In at 2.20 Å (4 O)", "Bader_charge_e": -0.81}]}, "search": "18 relaxations at neighbouring places, 12 NEBs and 13 saddles, some of which may be the same", "hops": [{"hop": "F moves to another place", "its_move_Å": 5.11, "its_metals": {"kept": "none", "lost": "InZn", "gained": "InGaZn"}, "from_its_site_at_the_start_and_the_end_Å": [0.4, 5.3], "an_O_ends_within_1_Å_of_where_it_was": false, "saddles_on_the_way": 2, "film's_change": {"furthest_move": "F by 5.11 Å", "move_over_0.5_Å": "1 F, 3 O and 1 Zn", "bonds_broken": "2 Zn–O", "bonds_made": "2 In–O and 1 Zn–O"}, "saddle": {"its_unstable_mode_moves_most": "F", "its_anions": [{"atom": "F", "its_metals_(and_how_many_O_each_has)": "Zn at 2.03 Å (3 O), In at 2.18 Å (5 O), Zn at 2.27 Å (3 O), In at 2.35 Å (4 O)", "Bader_charge_e": -0.81}], "atoms_within_3.5_Å_of_the_moving_F_xyz": "F 0.00 0.00 0.00; Zn -1.00 1.57 0.82; In 0.36 0.68 -2.04; Zn 0.71 -0.16 2.15; In -0.21 -2.32 -0.30; O -0.12 -1.75 1.65; O -0.43 -1.30 -2.15; O -0.89 2.22 -0.99; O 2.07 1.28 -1.00; O 0.60 1.81 1.92; Zn 1.88 2.43 0.52; O -2.56 1.15 1.72", "imaginary_wavenumber_cm⁻¹": 70}, "end": {"it_is": "a fluoride ion", "its_anions": [{"atom": "F", "its_metals_(and_how_many_O_each_has)": "Ga at 2.19 Å (4 O), Zn at 2.20 Å (4 O), In at 2.38 Å (5 O)", "Bader_charge_e": -0.82}]}, "end_over_the_start_eV": {"r²SCAN": 1.2, "HSE06": 1.45, "DD-PBE0": 1.45, "HISS": 1.71, "HSE06, relaxed": 1.43}, "barrier_eV": {"r²SCAN": 2.05, "HSE06": 2.21, "DD-PBE0": 2.21, "HISS": 2.27, "HSE06, relaxed": 2.19}, "barrier's_range_across_methods": {"eV": 0.23, "percent_of_their_mean": 10}, "zero-point_change_eV": 0.02, "rates": {"100 °C": {"prefactor_THz": 5.3, "log10_of_the_rate_per_second": {"r²SCAN": -14.9, "HSE06": -17.1, "DD-PBE0": -17.1, "HISS": -17.9, "HSE06, relaxed": -16.8}, "range_in_decades": 3.0}, "250 °C": {"prefactor_THz": 6.1, "log10_of_the_rate_per_second": {"r²SCAN": -6.9, "HSE06": -8.5, "DD-PBE0": -8.5, "HISS": -9.1, "HSE06, relaxed": -8.3}, "range_in_decades": 2.2}, "400 °C": {"prefactor_THz": 6.5, "log10_of_the_rate_per_second": {"r²SCAN": -2.5, "HSE06": -3.7, "DD-PBE0": -3.7, "HISS": -4.2, "HSE06, relaxed": -3.6}, "range_in_decades": 1.7}}}], "barriers_of_the_other_hops_that_were_found,_in_r²SCAN_at_the_lower_cutoff_eV": [2.08, 2.17, 2.43, 2.95, 3.43]}], "note_on_the_runs": "A run of rough relaxations has up to four, with the time of all and the steps of the longest.", "run_times": ["rough r²SCAN relaxations of a search, in our DFT code, 5 runs (162 atoms): 314 to 1,045 s each on 4 vCPUs (AMD EPYC, Intel Xeon).", "rough r²SCAN bands, with their saddles and descents, in our DFT code, 12 runs (162 atoms): 484 to 3,365 s each on 4 vCPUs (AMD EPYC, Intel Xeon).", "r²SCAN saddle search and single point, in our DFT code (162 atoms): 488 s on 8 vCPUs (Intel Xeon).", "single points in HSE06, DD-PBE0, HISS, with the search for lower states, in our DFT code, 2 runs (162 atoms): 38 to 55 s each on one H100.", "HSE06 saddle search and single point, in our DFT code (162 atoms): 30 s on one H100.", "r²SCAN relaxation and single point, in our DFT code (162 atoms): 305 s on 8 vCPUs (Intel Xeon).", "HSE06 relaxation and single point, in our DFT code (162 atoms): 23 s on one H100.", "the whole cell's rough r²SCAN force constants, by finite differences, in our DFT code, 2 runs (162 atoms): 189 to 203 s each on one H100."]}